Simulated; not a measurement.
{"formula": "V6CrSn", "space_group": "Pm-3", "property": "magnetic ordering temperature, exchange couplings and magnons", "method": {"name": "r²SCAN linear response, with a classical Monte Carlo", "program": "The DFT code and UppASD 6.0.2"}, "notes": ["The spins are turned slightly, with all the electrons free to relax, and the energy is mapped on E = −Σ J e·e over pairs of unit vectors, so a positive J favours parallel spins.", "The Curie–Weiss temperature is much rougher than an ordering temperature, and can have the wrong sign where couplings compete.", "A coupling's neighbours are the number of such pairs that an atom of its first site has, on average.", "The values leave out spin–orbit coupling.", "The remaining notes are on the crystal's structure and ground state.", "r²SCAN can give a metal moments that are too large, or that the real one lacks, and can choose the wrong order."], "caution": "Some of these results are doubtful; see the notes after them.", "values": {"curie_temperature_K": 600, "mean_field_temperature_K": 781, "curie_weiss_temperature_K": 178, "model_keeps_the_order": true, "magnon_bandwidth_meV": 452, "mean_spins_with_what_they_induce_μB": {"V": 0.37, "Cr": 2.14}, "chief_couplings": [{"pair": "V–V", "distance_Å": 2.28, "neighbours": 1, "spins": "parallel", "J_meV": -4.2}, {"pair": "V–V", "distance_Å": 2.55, "neighbours": 1, "spins": "parallel", "J_meV": -6.3}, {"pair": "V–V", "distance_Å": 2.96, "neighbours": 8, "spins": "parallel", "J_meV": -2.1}, {"pair": "V–Cr", "distance_Å": 2.67, "neighbours": 2, "spins": "opposed", "J_meV": -16.8}, {"pair": "V–Cr", "distance_Å": 4.42, "neighbours": 2, "spins": "opposed", "J_meV": -3.7}, {"pair": "Cr–Cr", "distance_Å": 4.83, "neighbours": 6, "spins": "parallel", "J_meV": 16.7}, {"pair": "Cr–Cr", "distance_Å": 6.84, "neighbours": 12, "spins": "parallel", "J_meV": 2.8}]}, "structure": {"cell": {"a": 4.835}, "sites": [["V", "6f", 0.2358, 0, 0.5], ["Cr", "1a", 0, 0, 0], ["Sn", "1b", 0.5, 0.5, 0.5]], "relaxed_in": "r²SCAN", "starting_structure": "a guess, made by putting other elements into a known structure and scaling its cell"}, "ground_state": {"method": "r²SCAN", "program": "dft", "energy_above_hull_meV_per_atom": null, "magnetic_order": "ferrimagnetic"}, "notes_on_the_results": {"notes": ["In this calculation it is a metal.", "All of one atom's couplings add up to: V +22.7, Cr +414 meV. In such a sum each counts as positive where it favours this order. The model fades them out between 12 and 24 Å, and each sum is of the faded ones, though the chief couplings are given whole. In the model, parallel spins lie 75 meV per spin above this order, with the structure held.", "In the model this order is stable against every small turn, so no spiral, canting or other order lies lower.", "Pairs with the small moments of V carry 85% of the couplings. Such moments change their size as they turn, which the model leaves out, so the temperatures are rough. Couplings that oppose this order cancel 31% of those that favour it. The Monte Carlo's figure is sensitive to errors in that share. In a ferrimagnet the Curie–Weiss temperature describes only the susceptibility far above the transition, and says little about the transition itself.", "The magnons are from linear spin-wave theory without anisotropy, and the long waves' energy doesn't go as the square of their wavevector, so no stiffness is given for them. The higher magnons would be broadened by the electrons' spin flips.", "The response is on a k-mesh of 864 points, with a smearing of 0.1 eV.", "A metal's distant couplings converge slowly. In our test on 142 metals of up to 16 atoms, by the force theorem, a k-mesh 1.5 times as fine, with the couplings faded out by 36 Å, changed the mean-field temperature by a median 1%. It changed those stiffnesses and magnon speeds that we would give as values by a median 3%, and one in ten by over 14%, and it reversed the order's stability against small turns in 9 of the metals.", "The remaining notes are on the crystal's structure and ground state.", "The energy above the hull isn't given, since it didn't pass our checks."]}, "run_times": {"this_property": ["r²SCAN single point (8 atoms, 128 k-points, spin-polarised, light settings): 7 s on 4 vCPUs (AMD EPYC).", "r²SCAN single point with exchange couplings (8 atoms, 864 k-points, spin-polarised): 13 min on 8 vCPUs (Intel Xeon).", "UppASD, classical Heisenberg Monte Carlo temperature scan with the model's ground state and spin waves (7 spins and 12,440 couplings per cell, supercells of some thousands of spins): 13 min on 4 vCPUs (AMD EPYC).", "Together these used 2.7 vCPU-hours."]}}